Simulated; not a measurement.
{"capacitor": "A film of polar (Pca2₁) ZrO₂ (001), 8 cation planes thick, at the polar bulk's lattice, between Co-ended CoSi₂(001) electrodes, polarised upwards, with one O moved from the film's outermost layer into the electrode at the bottom face", "model": "It's a periodic stack at 0 K, which starts as one domain with abrupt, coherent interfaces, though the search may move their outermost anions. One slab of the electrode joins the film's top to the next image's bottom, which shorts the capacitor. The cell's area is 53.3 Å², each plane has 4 of the film's cations, and the electrodes are strained onto it. Unless a change is named, the film starts stoichiometric, with each face ending in half of a plane of O, one for each outermost cation. Polarisation is counted from the cubic fluorite's, with every O kept between its two planes of cations.", "method": "Plane-wave PAW DFT in VASP 6.6.1 at 520 eV, with 4 irreducible k-points, Gaussian smearing of 0.15 eV and no spin. For each face the learned potential PET-MAD proposed structures, from a basin-hopping search of the registry and the outermost atoms' places, at one orientation of the electrode. Where it found several low ones, they were ranked by three DFT steps each, in a film of 6 cation planes whose middle was held as in the bulk. The whole stack's atoms and its third cell vector were then relaxed in r²SCAN+rVV10, with PET-MAD proposing the steps. Every other method is a single point on that structure. In that relaxed stack PET-MAD tried 12 anions to take and 24 places for the atom. After three DFT steps its best starts had 0.00 eV and 0.13 eV over the one that was relaxed in r²SCAN+rVV10, as a neutral cell. The defect repeats every 53 Å² (1.9×10¹⁴ cm⁻²), with its nearest image 7.3 Å away. A defect can trade electrons with the electrodes, and a charged one is then a sheet of charge, which can cost more than a dilute one would. No atom enters or leaves the cell. Where atoms took each other's sites, the defect is given where it ended. The emptied site is carried with the cation planes beside it. The bands' shifts are those of the electrostatic potential at the cations. A barrier is the distance from the Fermi level to the film's band edge, extrapolated to its outermost cations along the straight line of the electrostatic potential at its middle's atoms, whose slope is the field. In a polar (001) fluorite that line is fitted with a tail from each face, which falls to 31% a plane, so its field is the one that the middle would have without the faces' distortions. r²SCAN+rVV10's edges are those of a crystal that repeats the film's middle, on a Γ-centred mesh and without spin–orbit coupling. A layer's offset is null where it lacks a fifth or more of the bulk's anions. The outermost layer has the O on both sides of the outermost cations.", "known_errors": "Against measurements of which electrode takes more oxygen from Hf₀.₅Zr₀.₅O₂, three of four pairs are in the right order, which just misses our mark. TiN rightly comes before RuO₂, Mo and Pt, but W wrongly comes after Pt, by 0.3 eV (9%). Faces of nearly the same energy can have very different barriers, and the search can miss a lower one. Between HfO₂, Hf₀.₅Zr₀.₅O₂ and ZrO₂ on one electrode, beyond the usual shift between those films, 30% of the barriers differed by over 0.25 eV (14% of their mean), and the worst by 2.5 eV, which can reverse the change on switching. So such a difference may come from the face that was found, and not from the film or electrode.", "numerical_checks": "The relaxation took 5 DFT points, and left a largest force of 0.020 eV/Å. A single point with spin ended with moments of up to 0.56 µB, on Co, and an energy 0.006 eV a cell lower.", "the_film's_bulk": {"lattice": "stress-free", "atoms_in_its_cell": 12, "that_cell's_r²SCAN+rVV10_edges_A": [5.269, 5.059, 5.081], "angles_deg": [90.0, 90.0, 90.0], "gaps_eV": {"r²SCAN+rVV10": 4.39, "PBEsol": 3.83, "LDA": 3.79, "RPBE": 3.93, "TASK": 5.1, "HSE06": 5.53}, "the_polar_phase's_r²SCAN+rVV10_polarisation_across_the_film_uC_per_cm2": 54.3, "its_PBEsol_optical_permittivity": 5.43}, "the_electrodes": {"crystal": "fluorite-type CoSi₂", "face": "Co-ended CoSi₂(001)", "r²SCAN+rVV10_bulk_a_b_c_A": [5.307, 5.307, 5.307], "principal_strains_to_fit_the_film_percent": [-0.7, -4.7], "atomic_planes": 7, "atoms_in_its_first_plane": {"Co": 4}}, "energy_to_make_it_eV": {"r²SCAN+rVV10": 2.55, "PBEsol": 2.33, "LDA": 2.18, "RPBE": 2.76, "the_methods_agree_in_sign": "yes", "PBEsol_on_a_finer_k-mesh": 2.36, "r²SCAN+rVV10_with_spin": 2.55}, "without_the_defect": {"outcome": "It stays polar, with 129% of the bulk's polarisation across its middle.", "r²SCAN+rVV10_barriers_at_the_bottom_and_top_eV": {"for_electrons": [1.29, 2.85], "for_holes": [3.14, 1.58]}, "r²SCAN+rVV10_upward_field_MV_per_cm": 8.9}, "r²SCAN+rVV10_surroundings": {"the_emptied_site": {"height_above_the_bottom_cation_plane_A": -1.29, "its_nearest_atoms_before_A": "Co 2.02; Co 2.03; Zr 2.10; Zr 2.19; O 2.55; O 2.64; O 2.64; Si 2.65", "and_after_A": "Co 1.67; Zr 2.11; Zr 2.24; Co 2.28; Si 2.30; O 2.41; O 2.55; O 2.60"}, "the_moved_or_added_atom": {"height_above_the_bottom_cation_plane_A": -3.24, "its_nearest_atoms_A": "Si 1.68; Si 1.70; Co 1.82; O 2.49; Si 2.58; Si 2.63; O 2.63; Co 2.74", "Bader_charge_e": -1.55, "depth_past_the_electrode's_first_plane_of_metal_A": 1.11}, "electrons_that_the_electrode's_own_atoms_gain_at_the_bottom_and_top_by_Bader": [-0.93, 0.23], "cation_planes_from_the_bottom": {"height_A": [0.0, 2.58, 5.11, 7.64, 10.16, 12.67, 15.13, 17.49], "cations'_offset_above_their_layer's_anions_A": [null, 0.42, 0.39, 0.39, 0.39, 0.41, 0.42, null], "that_offset_in_the_bulk_A": [0.29, 0.29, 0.29, 0.29, 0.29, 0.29, 0.29, 0.29], "states_at_the_Fermi_level_per_eV_and_cation": [0.05, 0.0039, 0.00035, 2.2e-05, 4.8e-05, 0.00063, 0.0094, 0.13], "cations'_mean_Bader_charge_e": [2.53, 2.67, 2.67, 2.67, 2.68, 2.68, 2.68, 2.4], "that_offset_without_the_defect_A": [null, 0.36, 0.36, 0.37, 0.37, 0.38, 0.4, null], "the_defect's_shift_of_the_bands_against_the_Fermi_level_eV": [-0.12, -0.25, -0.26, -0.19, -0.14, -0.09, -0.04, 0.0]}}, "r²SCAN+rVV10_structure": {"formula": "O64Zr32Co16Si24", "cell_A": [[5.269, 5.059, 0.0], [-5.269, 5.059, 0.0], [-0.237, -5.272, 29.724]], "only_these_atoms_are_printed": "those within 4.5 Å of the defect", "the_emptied_site_x_y_z_A": [1.01, 3.67, -1.29], "atoms_x_y_z_A": "Si -3.98 3.94 -6.43; Si 3.91 3.92 -6.42; Si 1.28 6.42 -6.42; Si -1.33 6.43 -6.37; Co -0.05 0.35 -5.11; Co 0.01 5.20 -4.94; Co 2.58 7.61 -4.93; Co 2.58 2.54 -4.91; Si -3.96 4.03 -3.96; Si 3.79 4.06 -3.95; Si -1.30 3.84 -3.79; Si 1.25 3.84 -3.57; Si -1.34 1.34 -3.42; Si 1.37 6.29 -3.38; Si 1.29 1.36 -3.38; Si -1.40 6.24 -3.38; O -0.10 8.46 -3.24; Co -2.77 4.80 -2.29; Co 2.69 4.89 -2.24; Co -0.05 2.72 -2.16; Co 0.02 7.32 -1.83; O -1.54 3.58 -1.24; O 1.15 8.97 -1.15; O 3.60 3.61 -1.14; O 0.54 6.56 -0.08; Zr -0.32 4.75 -0.05; Zr 2.37 2.44 -0.01; Zr 2.39 7.60 0.00; Zr -0.30 9.77 0.06; O 0.56 1.45 0.60; O -2.06 5.78 0.62; O 3.19 5.83 0.65; O 1.26 3.90 1.10; O -1.38 3.44 1.28; O -1.38 8.44 1.33; Zr 0.04 2.44 2.52; Zr 2.66 4.86 2.53"}, "notes_on_the_results": {"doubts": ["At one face or both, the electrode's atoms moved by a median of up to 0.4 Å against the film, so the energy includes its sliding or rearranging."]}, "run_times": ["r²SCAN+rVV10 relaxation of the film's bulk crystal in VASP (12 atoms): 608 s on 32 vCPUs (AMD EPYC).", "r²SCAN+rVV10, PBEsol, LDA, RPBE, TASK band edges of the film's bulk crystal in VASP (12 atoms): 92 s on 32 vCPUs (AMD EPYC).", "HSE06 band edges of the film's bulk crystal in VASP (12 atoms): 2,387 s on 32 vCPUs (AMD EPYC).", "r²SCAN+rVV10 Berry phases and PBEsol optical permittivity of the film's bulk crystal in VASP (12 atoms): 736 s on 32 vCPUs (AMD EPYC).", "r²SCAN+rVV10 relaxation of an electrode's bulk crystal in VASP (12 atoms): 708 s on 16 vCPUs (AMD EPYC).", "search for an interface's structure with the learned potential PET-MAD, 2 runs (88 atoms): 693 to 765 s each on 32 vCPUs (AMD EPYC).", "first relaxation of a capacitor with the learned potential PET-MAD, 6 runs (112 to 136 atoms): 14 to 17 s each on 8 vCPUs (AMD EPYC, Intel Xeon).", "r²SCAN+rVV10 relaxation of a capacitor in VASP, with steps from PET-MAD, 9 runs (112 to 136 atoms): 1,396 to 4,335 s each on 32 vCPUs (AMD EPYC, Intel Xeon).", "search for a defect's site with the learned potential PET-MAD (136 atoms): 247 s on 32 vCPUs (AMD EPYC).", "r²SCAN+rVV10 single point of a capacitor in VASP, with Bader charges by critic2, 2 runs (136 atoms): 1,080 to 1,402 s each on 32 vCPUs (AMD EPYC, Intel Xeon).", "PBEsol, LDA, RPBE single points of a capacitor in VASP, 2 runs (136 atoms): 1,084 to 1,668 s each on 32 vCPUs (AMD EPYC).", "PBEsol single point of a capacitor in VASP, 2 runs (136 atoms): 1,004 to 1,488 s each on 32 vCPUs (AMD EPYC, Intel Xeon).", "r²SCAN+rVV10 single point of a capacitor with spin in VASP, 2 runs (136 atoms): 2,459 to 3,083 s each on 32 vCPUs (AMD EPYC, Intel Xeon).", "single points of a capacitor in VASP, with no result: 1,240 s on 32 vCPUs (AMD EPYC).", "r²SCAN+rVV10 band edges and Berry phase of a crystal that repeats the film's middle in VASP (12 atoms): 100 s on 32 vCPUs (AMD EPYC)."]}